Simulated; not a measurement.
{"material": "amorphous Ge₃₄Sb₁₆Te₄₂Se₈", "family": "chalcogenide glasses", "design": {"Ge": 34, "As": 0, "Sb": 16, "Si": 0, "Ga": 0, "chalcogens": {"Te": 84, "Se": 16}}, "nominal_atomic_percent": {"Ge": 34, "Sb": 16, "Te": 42.0, "Se": 8.0}, "method": "One small cell of this glass, which a learned potential quenched from the melt. r²SCAN-D3 in the DFT code relaxed the atoms without spin, in a cell whose volume the potential had set, and HSE06 was run on the result. A gap lies between a cell's highest filled and lowest empty levels at Γ. The gap without tail states leaves about four orbitals per hundred atoms out of each band. The formation energy is from the elements' crystals, with no correction. The quench is many orders of magnitude faster than any real melt's, and the glass has no hydrogen or pores, so a deposited film may be denser or lighter. This composition may crystallise or unmix when it is really melted. In tests r²SCAN-D3 lowered the potential's resting cells by 20 to 75 meV/atom, so the potential's structures are approximate.", "check_against_measurements": "None of these values has been checked against measurements.", "atoms_in_the_cell": {"Ge": 28, "Sb": 14, "Se": 7, "Te": 35}, "shows_crystalline_order": false, "formation_energy_ev_per_atom": 0.007, "r2scan_gap_ev": 0.566, "r2scan_gap_without_tail_states_ev": 1.139, "hse06_gap_ev": 0.809, "hse06_gap_without_tail_states_ev": 1.425, "relaxation": {"converged": true, "steps": 19, "energy_change_ev": -3.21, "largest_force_left_ev_per_angstrom": 0.065}, "structure_from_the_learned_potential": {"cubic_cell_side_angstrom": 13.83, "positions_angstrom": {"Ge": [[10.777, 12.148, 7.881], [1.181, 13.371, 9.652], [13.126, 11.669, 6.869], [8.982, 1.283, 4.167], [4.289, 5.092, 1.244], [0.815, 3.278, 0.941], [3.985, 13.811, 7.552], [13.445, 6.725, 3.298], [3.12, 2.858, 2.05], [7.454, 5.353, 10.646], [9.609, 4.49, 11.783], [5.868, 9.225, 3.188], [6.705, 11.069, 7.274], [4.981, 7.689, 6.585], [11.465, 8.975, 0.967], [12.594, 0.631, 4.28], [13.197, 9.545, 10.011], [9.364, 9.189, 11.126], [2.086, 13.355, 4.387], [5.189, 6.027, 4.763], [11.042, 8.837, 5.471], [13.125, 6.71, 12.782], [7.074, 7.85, 10.66], [1.856, 5.506, 6.181], [11.762, 1.696, 9.61], [4.933, 7.368, 13.793], [13.126, 3.861, 10.096], [11.526, 12.121, 3.915]], "Sb": [[8.052, 1.364, 0.205], [7.679, 4.448, 8.126], [5.064, 1.358, 9.722], [3.213, 5.282, 10.845], [5.396, 12.935, 3.542], [1.204, 0.796, 13.345], [13.263, 11.001, 12.321], [10.598, 4.141, 2.054], [5.51, 12.578, 10.917], [7.854, 1.555, 8.687], [7.601, 11.24, 2.631], [6.707, 10.714, 13.742], [5.555, 3.373, 5.359], [11.969, 4.183, 6.405]], "Se": [[10.707, 7.732, 12.749], [0.443, 13.742, 2.616], [5.014, 4.067, 7.857], [0.811, 10.549, 8.358], [0.386, 13.767, 6.288], [6.9, 7.062, 3.462], [12.582, 13.351, 10.338]], "Te": [[9.346, 11.63, 12.326], [13.228, 6.828, 6.071], [0.653, 3.431, 7.644], [7.23, 8.114, 7.871], [6.362, 13.758, 6.164], [10.698, 7.446, 3.007], [0.216, 7.075, 10.315], [2.939, 2.279, 4.673], [10.725, 1.165, 7.209], [10.498, 1.252, 1.729], [4.461, 9.943, 5.286], [1.789, 2.104, 10.885], [4.326, 7.99, 11.234], [7.526, 7.972, 13.781], [10.844, 9.316, 8.851], [2.065, 11.929, 11.887], [8.039, 12.081, 9.549], [4.308, 11.306, 8.704], [8.139, 4.229, 0.368], [9.507, 1.82, 11.107], [2.832, 7.295, 7.936], [0.256, 8.963, 0.491], [12.23, 4.058, 12.965], [4.075, 9.56, 1.2], [6.589, 1.579, 2.708], [3.027, 6.333, 3.323], [13.281, 10.246, 4.591], [3.819, 0.813, 0.558], [5.568, 4.062, 11.966], [9.484, 11.43, 5.524], [13.407, 3.942, 3.305], [10.84, 5.111, 8.885], [10.827, 11.542, 1.393], [2.037, 5.412, 13.531], [9.137, 3.973, 4.575]]}}, "structure_relaxed_by_dft": {"cubic_cell_side_angstrom": 13.83, "positions_angstrom": {"Ge": [[10.816, 11.786, 7.859], [1.204, 13.264, 9.705], [13.178, 11.333, 7.006], [9.111, 1.336, 3.834], [4.506, 5.383, 1.089], [0.881, 3.299, 0.57], [4.171, 0.332, 7.957], [13.761, 6.318, 3.054], [3.369, 2.819, 1.797], [7.453, 5.396, 10.491], [9.694, 5.001, 11.632], [5.404, 9.445, 3.274], [6.452, 10.964, 6.929], [4.535, 7.614, 6.527], [11.428, 9.068, 1.12], [12.951, 0.303, 4.373], [13.025, 9.461, 10.291], [8.857, 9.757, 10.9], [2.499, 13.413, 5.076], [4.922, 5.999, 4.701], [11.177, 8.555, 5.546], [12.965, 6.75, 13.156], [7.037, 7.896, 10.253], [1.954, 5.198, 6.297], [11.873, 1.55, 9.456], [5.185, 7.775, 0.0], [13.215, 3.754, 9.767], [11.735, 11.855, 4.004]], "Sb": [[8.086, 1.608, 13.585], [7.532, 4.215, 8.079], [5.282, 1.016, 10.496], [3.231, 5.666, 10.809], [5.246, 13.395, 3.73], [1.335, 0.654, 13.342], [13.121, 11.052, 12.535], [10.853, 4.279, 1.627], [5.861, 12.028, 10.893], [7.777, 1.483, 9.084], [7.215, 11.4, 3.086], [6.351, 11.426, 0.3], [5.612, 3.337, 5.426], [11.847, 3.576, 6.114]], "Se": [[10.828, 8.169, 12.795], [1.039, 13.226, 3.097], [4.825, 3.795, 7.846], [0.779, 10.396, 8.684], [0.296, 13.535, 6.579], [6.556, 7.328, 3.469], [12.596, 13.229, 10.299]], "Te": [[8.548, 12.67, 12.793], [13.309, 6.274, 5.694], [0.86, 3.105, 7.592], [6.929, 8.09, 7.586], [6.433, 0.186, 6.315], [10.724, 7.415, 2.971], [0.1, 7.018, 10.657], [3.043, 2.385, 4.54], [10.611, 0.9, 7.251], [10.486, 1.416, 1.354], [3.799, 9.837, 5.27], [1.739, 2.023, 10.954], [4.529, 8.312, 11.221], [7.591, 8.873, 0.084], [10.807, 8.972, 8.957], [1.952, 11.738, 11.971], [8.062, 11.762, 9.14], [4.261, 11.388, 8.527], [8.384, 4.83, 0.239], [9.666, 2.235, 11.131], [2.484, 7.248, 8.023], [0.206, 9.193, 0.698], [12.543, 3.723, 12.932], [3.756, 9.643, 1.21], [6.653, 1.754, 2.524], [2.897, 6.419, 3.101], [13.459, 9.9, 4.713], [3.985, 0.592, 0.491], [5.495, 4.272, 11.798], [9.699, 11.028, 5.499], [13.696, 3.574, 3.033], [10.798, 4.899, 8.372], [10.79, 11.57, 1.568], [2.189, 5.635, 13.582], [9.381, 3.974, 4.37]]}}, "run_times": ["a learned potential's quench at 0.5 K/ps in LAMMPS, 4 melts to a run, 4 runs (400 atoms): 5,956 to 7,638 s each on 4 vCPUs (AMD EPYC).", "a learned potential's quench of 6 small cells in LAMMPS (78 atoms): 205 s on 4 vCPUs (AMD EPYC).", "r²SCAN-D3 relaxation, 6 runs (76 to 84 atoms): 133 to 515 s each on 16 vCPUs (AMD EPYC, Intel Xeon).", "r²SCAN-D3 single point, 6 runs (76 to 84 atoms): 9 to 28 s each on 16 vCPUs (AMD EPYC, Intel Xeon).", "HSE06 single point, 6 runs (76 to 84 atoms): 25 to 77 s each on 16 vCPUs (AMD EPYC, Intel Xeon)."]}